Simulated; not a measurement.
{"material": "Pnma GeS(001) on F-43m CdS(110)", "family": "junctions of semiconductors and insulators", "design": {"substrate": "CdS F-43m", "film": "GeS", "fit": 1}, "method": "One abrupt interface between two stoichiometric slabs in vacuum, at 0 K, with the film strained to the substrate. Indices are on the axes of each space group's standard setting. Each crystal was relaxed beforehand in r²SCAN+rVV10 in VASP. The learned potential PET-MAD ranked its faces and endings, and with D3 chose the arrangement, and but for magnetic metals and some other magnets set the film's thinning and inner displacements and each slab's far face, which DFT holds as they are. r²SCAN+rVV10 in our DFT code (PAW, 480 eV, dipole correction) relaxed up to 6 Å on each side of the interface, and the same atoms of each slab alone, for up to three pairs of endings. The values are those of the pair with the highest work of separation less the cost of its two cuts, which is the potential's less what the bare slabs gain in DFT. Band edges are those of the unstrained bulk crystals in HSE06, plus any spin–orbit shift from r²SCAN in VASP, lined up by the atoms' potentials in each slab's middle, and followed to the interface along any field there.", "check_against_measurements": {"summary": "The valence offsets were compared with published measurements on 103 pairs, whatever face was measured, and the conduction offsets on 40, many of them derived from measured gaps. They were 0.91 and 0.93 eV off (root mean square). Half of the valence offsets were within 0.38 eV, but 19 missed by over 1 eV, and the worst by 3.9 eV. Sorted afterwards, those with a face that is said to be made neutral by a partly filled plane, or with a warning of a field, did no better than predicting no change, and those with a gap of over 6 eV were about 1.2 eV off. The work and the dipole are unchecked. About a fifth of the library was added after this comparison: most of its magnets, ordered alloys and semimetals, every crystal of over 24 atoms, and those with Pr, Nd or a noble gas.", "properties": {"valence offset": {"bar": "missed, with a mean error in a change of 0.92 eV, against a bar of 0.35 and 1.76 for predicting no change", "least_change_taken_as_resolved": "0.95 eV"}, "conduction offset": {"bar": "missed, with a mean error in a change of 0.70 eV, against a bar of 0.35 and 1.42 for predicting no change", "least_change_taken_as_resolved": "0.95 eV"}}}, "known_limit": "Our DFT code often warns that a k-mesh, which is shifted off Γ, lacks the crystal's symmetry. For 107 bulk crystals with that warning, the HSE06 gaps were within 0.1 eV of VASP's. Its effect on the slabs is untested.", "warnings": ["Nothing tests how far the two crystals would react in time, or whether this interface could be grown. Other faces, endings or oxygen contents can give very different values."], "substrate": {"formula": "CdS", "space_group": "F-43m", "lattice_lengths_A": [5.862, 5.862, 5.862], "face": "(110)", "cells_in_the_ending": 1, "outer_planes_before_relaxing": "CdS, CdS at 2.1 Å", "on_the_relaxed_bare_face": "each element's outermost atom lies at a depth of 0.0 Å for S and 0.7 Å for Cd", "hse06_gap_eV": 2.11, "r2scan_rvv10_gap_without_spin_orbit_coupling_eV": 1.5, "spin_orbit_coupling_included": true, "bare_ionisation_energy_eV": 6.69, "bare_electron_affinity_eV": 4.58}, "film": {"formula": "GeS", "space_group": "Pnma", "lattice_lengths_A": [10.519, 3.602, 4.409], "face": "(001)", "cells_in_the_ending": 1, "outer_planes_before_relaxing": "Ge, S₂ at 1.6 Å, Ge at 2.2 Å", "on_the_relaxed_bare_face": "each element's outermost atom lies at a depth of 0.0 Å for Ge and 1.3 Å for S", "note": "The lattice lengths are the unstrained crystal's, and the bare levels the strained film's.", "hse06_gap_eV": 1.69, "r2scan_rvv10_gap_without_spin_orbit_coupling_eV": 1.3, "spin_orbit_coupling_included": true, "bare_ionisation_energy_eV": 5.14, "bare_electron_affinity_eV": 3.45}, "fit": "2 cells of GeS(001) on 3 of CdS(110), with [010] along [1-1-2], in 72.9 Å² and 146 atoms; the film is strained by −0.3% and −3.5% in the plane and +1.3% along its normal", "values": {"valence_offset_eV": 1.48, "conduction_offset_eV": 1.05, "work_of_separation_J_per_m2": 0.29, "shortest_distance_across_A": 2.6, "interface_dipole_eV": -0.08, "alignment": "staggered (type II), with the lower conduction edge in CdS and the higher valence edge in GeS"}, "standard_errors": {}, "definitions": {"valence_offset_eV": "The film's valence edge less the substrate's.", "conduction_offset_eV": "The film's conduction edge less the substrate's.", "work_of_separation_J_per_m2": "The energy to part the interface into two relaxed slabs, with the film still strained.", "shortest_distance_across_A": "The shortest distance between an atom of the substrate and one of the film.", "interface_dipole_eV": "How far joining raises the film's levels against the substrate's, from where a common vacuum level puts them."}, "search": ["the learned potential PET-MAD, with D3's dispersion, relaxed 32 placings, and has a work of separation of 0.29 J/m² for this one", "CdS ends, before relaxing and in one cell of its face, in CdS, CdS at 2.1 Å", "GeS ends, before relaxing and in one cell of its face, in Ge, S₂ at 1.6 Å, Ge at 2.2 Å"], "other_endings": [], "bonding": "shortest distance across 2.60 Å (Ge–Cd, the film's atom first); contacts within 1.17 times their covalent radii and 0.7 Å of both atoms' shortest: Ge–Cd 1.4 per nm² at 2.60 Å, Ge–S 1.4 per nm² at 2.60 Å", "structure": {"cell_A": [[4.145, 5.862, 0.0], [-8.29, 5.862, 0.0], [0.0, 0.0, 60.48]], "symbols": "Cd S Cd S Cd S Cd S Cd S Cd S Cd S Cd S Cd S Cd S Cd S Cd S Cd S Cd S Cd S Cd S Cd S Cd S Cd S Cd S Cd S Cd S Cd S Cd S Cd S Cd S Cd S Cd S Cd S Cd S Cd S Cd S Cd S Ge S S Ge Ge S S Ge Ge S S Ge Ge S S Ge Ge S S Ge Ge S S Ge Ge S S Ge Ge S S Ge Ge S S Ge Ge S S Ge Ge S S Ge Ge S S Ge Ge S S Ge Ge S S Ge Ge S S Ge Ge S S Ge Ge S S Ge Ge S S Ge Ge S S Ge Ge S S Ge", "substrate_atoms": 66, "positions_from_the_learned_potential_A": [[-4.14, 6.3, 8.1], [-2.06, 7.45, 7.45], [-2.07, 8.83, 9.55], [-4.14, 10.28, 9.72], [-4.14, 5.91, 11.78], [-2.07, 7.37, 11.69], [-2.07, 8.79, 13.79], [-4.15, 10.26, 13.79], [-4.15, 5.86, 15.87], [-2.07, 7.33, 15.87], [-2.07, 8.79, 17.94], [-4.15, 10.26, 17.94], [-4.15, 5.86, 20.01], [-2.07, 7.33, 20.01], [-2.07, 8.79, 22.08], [-4.15, 10.26, 22.08], [-4.16, 5.9, 24.1], [-2.08, 7.34, 24.15], [-2.1, 8.8, 26.22], [-4.12, 10.33, 26.23], [-4.37, 5.99, 28.02], [-2.05, 7.22, 28.21], [0.01, 0.44, 8.1], [-6.21, 7.45, 7.45], [2.08, 2.96, 9.55], [0.01, 4.42, 9.72], [0.0, 0.05, 11.78], [-6.21, 7.37, 11.69], [2.07, 2.93, 13.79], [0.0, 4.4, 13.79], [0.0, 0.0, 15.87], [-6.22, 7.33, 15.87], [2.07, 2.93, 17.94], [0.0, 4.4, 17.94], [0.0, 0.0, 20.01], [-6.22, 7.33, 20.01], [2.07, 2.93, 22.08], [0.0, 4.4, 22.08], [-0.0, 0.04, 24.1], [-6.21, 7.36, 24.18], [-6.19, 8.83, 26.26], [0.01, 4.4, 26.14], [-0.0, 0.49, 27.85], [-6.26, 7.58, 28.42], [0.01, 6.3, 8.1], [-2.06, 1.59, 7.45], [-2.07, 2.96, 9.55], [-4.14, 4.42, 9.72], [0.0, 5.91, 11.78], [-2.07, 1.51, 11.69], [-2.07, 2.93, 13.79], [-4.15, 4.4, 13.79], [0.0, 5.86, 15.87], [-2.07, 1.47, 15.87], [-2.07, 2.93, 17.94], [-4.15, 4.4, 17.94], [0.0, 5.86, 20.01], [-2.07, 1.47, 20.01], [-2.07, 2.93, 22.08], [-4.15, 4.4, 22.08], [0.02, 5.92, 24.08], [-2.06, 1.52, 24.22], [-2.07, 2.97, 26.36], [-4.17, 4.39, 26.16], [0.18, 6.21, 27.79], [-2.06, 1.66, 28.53], [2.26, 6.16, 53.03], [0.4, 5.27, 51.77], [-4.37, 10.84, 51.7], [-1.58, 6.67, 51.2], [2.56, 3.75, 50.13], [-0.25, 7.93, 49.63], [-3.81, 8.25, 49.47], [1.67, 6.57, 48.91], [-2.51, 9.53, 47.89], [0.34, 5.31, 47.33], [-4.41, 10.87, 47.17], [-1.57, 6.66, 46.62], [2.57, 3.73, 45.58], [-0.27, 7.94, 45.03], [-3.8, 8.24, 44.93], [1.65, 6.59, 44.38], [-2.49, 9.52, 43.34], [0.35, 5.31, 42.8], [-4.41, 10.87, 42.7], [-1.57, 6.66, 42.15], [2.57, 3.73, 41.11], [-0.27, 7.94, 40.56], [-3.8, 8.24, 40.46], [1.65, 6.59, 39.92], [-2.49, 9.52, 38.87], [0.35, 5.31, 38.33], [-4.41, 10.87, 38.23], [-1.57, 6.66, 37.68], [2.57, 3.73, 36.64], [-0.27, 7.94, 36.1], [-3.82, 8.27, 35.99], [1.64, 6.56, 35.38], [-2.51, 9.52, 34.35], [0.31, 5.33, 33.79], [-4.43, 10.88, 33.61], [-1.61, 6.7, 33.13], [2.59, 3.76, 32.01], [-0.21, 7.82, 31.49], [-3.71, 8.17, 31.38], [-1.84, 8.97, 30.05], [0.19, 3.22, 53.03], [-1.67, 2.33, 51.77], [-6.44, 7.91, 51.7], [-3.65, 3.74, 51.2], [0.49, 0.82, 50.13], [-2.33, 5.0, 49.63], [-5.88, 5.32, 49.47], [-0.4, 3.64, 48.91], [-4.58, 6.6, 47.89], [-1.73, 2.38, 47.33], [-6.49, 7.94, 47.17], [-3.64, 3.73, 46.62], [0.5, 0.8, 45.58], [-2.34, 5.01, 45.03], [-5.87, 5.31, 44.93], [-0.42, 3.66, 44.38], [-4.57, 6.59, 43.34], [-1.72, 2.37, 42.8], [-6.49, 7.94, 42.7], [-3.64, 3.73, 42.15], [0.5, 0.8, 41.11], [-2.34, 5.01, 40.56], [-5.87, 5.31, 40.46], [-0.42, 3.66, 39.92], [-4.57, 6.59, 38.87], [-1.72, 2.37, 38.33], [-6.49, 7.94, 38.23], [-3.64, 3.73, 37.68], [0.5, 0.8, 36.64], [-2.35, 5.01, 36.09], [-5.88, 5.33, 35.91], [-0.43, 3.66, 35.37], [-4.58, 6.61, 34.33], [-1.71, 2.34, 33.8], [-6.45, 8.04, 33.66], [-3.66, 3.63, 33.16], [0.59, 0.84, 32.07], [-2.28, 4.91, 31.64], [-5.81, 5.26, 31.92], [-4.1, 6.0, 30.61]], "relaxed_positions_A": [[-4.14, 6.3, 8.1], [-2.06, 7.45, 7.45], [-2.07, 8.83, 9.55], [-4.14, 10.28, 9.72], [-4.14, 5.91, 11.78], [-2.07, 7.37, 11.69], [-2.07, 8.79, 13.79], [-4.15, 10.26, 13.79], [-4.15, 5.86, 15.87], [-2.07, 7.33, 15.87], [-2.07, 8.79, 17.94], [-4.15, 10.26, 17.94], [-4.15, 5.86, 20.01], [-2.07, 7.33, 20.01], [-2.07, 8.79, 22.08], [-4.15, 10.26, 22.08], [-4.16, 5.89, 24.12], [-2.08, 7.34, 24.15], [-2.1, 8.79, 26.24], [-4.13, 10.31, 26.23], [-4.36, 5.95, 28.05], [-2.08, 7.23, 28.22], [0.01, 0.44, 8.1], [-6.21, 7.45, 7.45], [2.08, 2.96, 9.55], [0.01, 4.42, 9.72], [0.0, 0.05, 11.78], [-6.21, 7.37, 11.69], [2.07, 2.93, 13.79], [0.0, 4.4, 13.79], [0.0, 0.0, 15.87], [-6.22, 7.33, 15.87], [2.07, 2.93, 17.94], [0.0, 4.4, 17.94], [0.0, 0.0, 20.01], [-6.22, 7.33, 20.01], [2.07, 2.93, 22.08], [0.0, 4.4, 22.08], [-0.0, 0.03, 24.12], [-6.22, 7.36, 24.17], [-6.19, 8.83, 26.26], [0.01, 4.41, 26.17], [0.0, 0.47, 27.88], [-6.25, 7.58, 28.41], [0.01, 6.3, 8.1], [-2.06, 1.59, 7.45], [-2.07, 2.96, 9.55], [-4.14, 4.42, 9.72], [0.0, 5.91, 11.78], [-2.07, 1.51, 11.69], [-2.07, 2.93, 13.79], [-4.15, 4.4, 13.79], [0.0, 5.86, 15.87], [-2.07, 1.47, 15.87], [-2.07, 2.93, 17.94], [-4.15, 4.4, 17.94], [0.0, 5.86, 20.01], [-2.07, 1.47, 20.01], [-2.07, 2.93, 22.08], [-4.15, 4.4, 22.08], [0.01, 5.9, 24.11], [-2.07, 1.51, 24.2], [-2.07, 2.95, 26.34], [-4.17, 4.38, 26.16], [0.15, 6.19, 27.89], [-2.06, 1.66, 28.5], [2.26, 6.13, 52.99], [0.4, 5.24, 51.73], [-4.37, 10.82, 51.67], [-1.58, 6.65, 51.16], [2.56, 3.73, 50.09], [-0.26, 7.91, 49.6], [-3.81, 8.23, 49.44], [1.67, 6.55, 48.87], [-2.51, 9.51, 47.86], [0.34, 5.29, 47.29], [-4.42, 10.85, 47.13], [-1.57, 6.64, 46.58], [2.57, 3.71, 45.55], [-0.27, 7.92, 44.99], [-3.8, 8.22, 44.9], [1.65, 6.57, 44.35], [-2.49, 9.5, 43.31], [0.35, 5.28, 42.76], [-4.42, 10.85, 42.66], [-1.57, 6.64, 42.11], [2.57, 3.71, 41.08], [-0.27, 7.92, 40.53], [-3.8, 8.22, 40.43], [1.65, 6.57, 39.88], [-2.49, 9.5, 38.84], [0.35, 5.28, 38.3], [-4.42, 10.85, 38.2], [-1.57, 6.64, 37.65], [2.57, 3.71, 36.61], [-0.26, 7.91, 36.06], [-3.81, 8.23, 35.98], [1.65, 6.55, 35.36], [-2.49, 9.47, 34.37], [0.34, 5.29, 33.75], [-4.44, 10.86, 33.69], [-1.57, 6.65, 33.12], [2.54, 3.75, 32.11], [-0.22, 7.8, 31.43], [-3.71, 8.13, 31.45], [-1.87, 9.01, 30.12], [0.19, 3.2, 52.99], [-1.67, 2.31, 51.73], [-6.44, 7.89, 51.67], [-3.65, 3.72, 51.16], [0.49, 0.79, 50.09], [-2.33, 4.98, 49.6], [-5.88, 5.3, 49.44], [-0.4, 3.62, 48.87], [-4.58, 6.58, 47.86], [-1.73, 2.36, 47.29], [-6.49, 7.92, 47.13], [-3.64, 3.71, 46.58], [0.5, 0.78, 45.55], [-2.34, 4.99, 44.99], [-5.87, 5.29, 44.9], [-0.42, 3.63, 44.35], [-4.57, 6.57, 43.31], [-1.72, 2.35, 42.76], [-6.49, 7.92, 42.66], [-3.64, 3.71, 42.11], [0.5, 0.78, 41.08], [-2.34, 4.99, 40.53], [-5.87, 5.29, 40.43], [-0.42, 3.63, 39.88], [-4.57, 6.57, 38.84], [-1.72, 2.35, 38.3], [-6.49, 7.92, 38.2], [-3.64, 3.71, 37.65], [0.5, 0.78, 36.61], [-2.35, 4.99, 36.05], [-5.88, 5.29, 35.92], [-0.44, 3.64, 35.35], [-4.55, 6.57, 34.36], [-1.71, 2.31, 33.75], [-6.48, 7.99, 33.71], [-3.65, 3.59, 33.13], [0.58, 0.78, 32.12], [-2.28, 4.89, 31.59], [-5.8, 5.19, 31.95], [-4.11, 5.99, 30.64]], "largest_force_eV_per_A": 0.043}, "run_times": ["structure search with the learned potential PET-MAD and D3 (146 atoms): 383 s on 16 vCPUs (AMD EPYC).", "r²SCAN+rVV10 potentials and edges of a bulk crystal in our DFT code, 2 runs (2 to 8 atoms): 6 to 13 s each on 16 vCPUs (Intel Xeon).", "HSE06 band edges of a bulk crystal in our DFT code, 2 runs (2 to 8 atoms): 6 to 7 s each on 16 vCPUs (AMD EPYC, Intel Xeon).", "r²SCAN+rVV10 relaxation of a slab in our DFT code, 3 runs (66 to 146 atoms): 35 to 546 s each on 16 vCPUs (AMD EPYC, Intel Xeon).", "r²SCAN+rVV10 single point of a slab in our DFT code, 3 runs (66 to 146 atoms): 42 to 243 s each on 16 vCPUs (AMD EPYC)."]}